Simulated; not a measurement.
{"series": "Interstitial Cl at the dislocations of Mo", "what_changes": "the dislocation", "about": "These values are gathered from the members' own records, and the series may have further members that aren't given here. A pair of members is compared in the methods that have both. The methods disagree on it if two put it in opposite orders, each by more than any stated margin, and it's otherwise too close to tell if one is within that margin. Signs are counted likewise. A percentage is null where the mean size is within the margin. Agreement between methods doesn't show that they're right.", "quantities": [{"quantity": "the binding energy at the best place found, in eV (positive for attraction)", "methods_and_checks": ["Plane-wave PAW DFT, on periodic arrays of dislocations 1 to 4 nm apart. PBEsol relaxed the structures, or RPBE those of Fe, Co and Ni, and the other methods are single points. This kind of calculation narrowly missed its check against measurements. r²SCAN gave 9 of 13 bindings within a factor of 1.5 (median error 18%), while H in Al, N in Fe, O in Ta and Ag in Al were 36 to 70% too weak. Differences between like cases had 13 of 16 signs right, but a median error of 53%, where 50% was allowed. That covers only the hosts Al, Fe, Ni, Cu, Ag, Ta and W."], "members": [{"member": "1/2⟨111⟩ edge dislocation", "PBEsol": 4.79, "r²SCAN": 4.93, "RPBE": 4.58}, {"member": "1/2⟨111⟩ screw dislocation", "PBEsol": 3.48, "r²SCAN": 3.51, "RPBE": 3.23}, {"member": "1/2⟨111⟩ 71° mixed dislocation", "PBEsol": 4.84, "r²SCAN": 5.0, "RPBE": 4.61}, {"member": "⟨100⟩ edge dislocation", "PBEsol": 6.43, "r²SCAN": 6.59, "RPBE": 6.12}], "agreement": {"margin": 0.03, "all methods": {"on_each_member's_sign": {"agree": 4, "disagree": 0}, "on_each_pair's_order": {"agree": 5, "disagree": 0, "too_close_to_tell": 1}}, "r²SCAN against PBEsol": {"on_each_member's_sign": {"agree": 4, "disagree": 0}, "on_each_pair's_order": {"agree": 6, "disagree": 0}, "mean_difference": 0.122, "mean_absolute_difference_as_percent_of_the_mean_size": 2.5, "mean_absolute_difference_in_changes_between_members_as_percent_of_their_mean_size": 4.6}, "RPBE against PBEsol": {"on_each_member's_sign": {"agree": 4, "disagree": 0}, "on_each_pair's_order": {"agree": 5, "disagree": 0, "too_close_to_tell": 1}, "mean_difference": -0.25, "mean_absolute_difference_as_percent_of_the_mean_size": 5.1, "mean_absolute_difference_in_changes_between_members_as_percent_of_their_mean_size": 3.6}}}]}